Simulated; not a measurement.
{"title": "Further dissociation, on bare monoclinic HfO₂(-111): first MoO₂Cl₂ dissociates at its bond to Cl; and in this step the fragment gives Cl to the face", "sort": "further dissociation", "series": [{"series": "on several surfaces: first MoO₂Cl₂ dissociates at its bond to Cl; and in this step the fragment gives Cl to the face", "what_changes": "the surface", "here": "bare monoclinic HfO₂(-111)"}, {"series": "on bare monoclinic HfO₂(-111): MoO₂Cl₂ loses one Cl after another, the first as it arrives from the gas", "what_changes": "the number of ligands already lost", "here": 1}], "method": "The structures were to be converged with r²SCAN+rVV10 on a slab, in the DFT code, after any search for them with a learned potential.", "no_result": "No path was searched, since bare monoclinic HfO₂(-111), carrying the product of MoO₂Cl₂ → MoO₂Cl* + Cl* had no such ligand or site within reach.", "run_times": ["search for the lowest product with the learned potential PET-MAD and D3(BJ) (113 atoms): 548 s on 16 vCPUs (AMD EPYC).", "first guesses at the step's saddles with the learned potential PET-MAD and D3(BJ) (113 atoms): 337 s on 16 vCPUs (AMD EPYC).", "relaxations with a learned potential, and not DFT (113 atoms): 31 s on one shared H100.", "checks of the proposed structures with the learned potential PET-MAD and D3(BJ) (113 atoms): 39 s on 8 vCPUs (AMD EPYC).", "r²SCAN+rVV10 relaxation, with the learned potential PET-MAD choosing the steps, 5 runs (108 to 113 atoms): 39 to 101 s each on 16 vCPUs (AMD EPYC, Intel Xeon).", "r²SCAN+rVV10 single point, with a search for lower electronic states, 5 runs (108 to 113 atoms): 90 to 467 s each on 16 vCPUs (AMD EPYC, Intel Xeon).", "r²SCAN+rVV10 relaxation of a molecule in the DFT code, with the learned potential PET-MAD choosing the steps (5 atoms): 17 s on 8 vCPUs (AMD EPYC).", "r²SCAN+rVV10 single point of a molecule in the DFT code, with a search for lower electronic states (5 atoms): 25 s on 8 vCPUs (AMD EPYC)."]}